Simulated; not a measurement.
{"property": "nucleation of a metal on a surface: a small cluster, flat against heaped", "metal": "Rh", "atoms": 2, "substrate": "Cu(111)", "series": ["Rh clusters on Cu(111), by the number of atoms", "Clusters of 2 atoms on Cu(111), by the metal", "Clusters of 2 Rh atoms, by the substrate"], "slab": "The slab was cut from the bulk crystal, and its lowest 32 atoms are held. Its cell has 64 atoms.", "method": "Plane-wave PAW DFT in our DFT code, with a dipole correction, a 3×3 k-mesh and 0.15 eV of Gaussian smearing, from which the energies are extrapolated to none. r²SCAN+rVV10 (cutoff 450 eV) chose the structures. RPBE (420 eV) and PBEsol (420 eV) relaxed those again wherever they give a value, with no wider search. Each of these has its own lattice constant. In our DFT code each final energy had a search for lower electronic states with collinear spins, which doesn't try every magnetic order. There is no spin–orbit, zero-point or thermal term, and no vibrations were calculated. The free atom is in each method's lowest state, which needn't be the real atom's.", "search": "The learned potentials PET-MAD-S v1.6.0 and PET-OMat-S v1.0.0 (with D3) relaxed 200 random, grown and altered starts, and any that split or came within 4.3 Å of its periodic image was dropped. r²SCAN+rVV10 at 450 eV on a 2×2 k-mesh shifted off Γ began to relax 4 of their low structures, and went on with 2, of which 2 had the full settings. A potential also chose some of the relaxations' steps, but every structure here ends on DFT's own forces (at most 0.06 eV/Å, or 0.08 in the other relaxed methods).", "definitions": "A cluster is heaped if an atom sits on top of others, or stands over 1.2 Å above one and clearly further from the slab, so an upright one counts. Any other is called flat, and can be tilted, puckered or even three-dimensional. Either may be a saddle. One under which a bond of the slab has parted counts apart, as reacted. Reactions, alloying and defects weren't searched for. But for their difference, the energies are of the lower of flat and heaped, and a positive binding is a gain.", "known_errors": "This method missed our own marks against measurements. In r²SCAN+rVV10, dimers' binding on metals had a median error of 47% (0.09 eV; always guessing the measured median gives 34%), too strong in 6 of 14, with the right sign in 10 of 11 changes over 0.1 eV. Lone atoms' binding, nearly all on metals, had a median error of 26% (0.53 eV; always guessing the measured median gives 15%), too strong in 21 of 26, with the right sign in 48 of 62 changes over 0.1 eV. Whether the flat cluster of six is the lower gave the observed wetting in 50 of 59 pairs, and wrongly said 'wets' in 9 and 'does not wet' in 0, while guessing that metals alone are wetted gets 50. No nitride, silica or passivated face was among these. A search of twice the effort from another seed, on 25 random pairs of this sort, ended over 0.1 eV lower for 8 of 129 structures and as much higher for 1 (by at most 1.2 eV, or 11% of that one's binding against free atoms). It found 6 forms that the first hadn't, and missed 3. With a denser mesh (and a metal one layer thicker) or a wider sheet, the binding per atom of 12 clusters of four against free atoms moved by at most 0.09 eV (2%). Heaped less flat moved by at most 0.11 eV (10% of its mean size), but for one case whose new search missed the lowest heap, by 2.0 eV.", "energies_eV": {"binding per atom, against lone adatoms": {"r²SCAN+rVV10": 0.56, "RPBE": 0.45, "PBEsol": 0.52}, "binding of the last atom, against a lone adatom": {"r²SCAN+rVV10": 1.11, "RPBE": 0.91, "PBEsol": 1.04}, "energy per atom over the bulk metal": {"r²SCAN+rVV10": 1.76, "RPBE": 1.55, "PBEsol": 1.97}, "binding per atom, against free atoms": {"r²SCAN+rVV10": 4.02, "RPBE": 3.43, "PBEsol": 4.7}}, "agreement_on_the_sign": {"binding per atom, against lone adatoms": "all 3 methods agree"}, "forms_not_found": {"heaped": "The potentials' search gave no heaped structure, so DFT tried none."}, "structures_in_r²SCAN+rVV10": {"surface_cell_ang": [[10.07, 0.0], [5.04, 8.72]], "flat": {"shape": "a line", "raised_atoms": 0, "distances_between_neighbours_ang": [2.38], "each_atom's_nearest_in_the_slab_ang": ["Cu 2.43, Cu 2.44, Cu 2.57", "Cu 2.43, Cu 2.45, Cu 2.59"], "heights_over_the_clean_slab's_highest_atom_but_H_ang": [1.9, 1.91], "largest_move_of_a_slab_atom_but_H_ang": 0.22, "bader_charge_e": -0.23, "atoms'_Hirshfeld_moments_muB": [1.3, 1.3], "moment_of_the_cell_muB": 2.9, "work_function_eV": 4.42, "binding_within_the_cluster_lifted_off_and_frozen_eV": 2.32, "binding_of_that_frozen_cluster_to_the_slab_eV": 5.73, "distance_to_its_periodic_image_ang": 8.1, "atoms_from_its_middle_ang": ["Rh 1.04 0.58 -0.01", "Rh -1.04 -0.58 0.01"], "nearest_slab_atoms_ang": ["Cu 1.41 2.01 -1.94", "Cu -2.46 -0.24 -1.94", "Cu 0.15 -0.30 -2.11", "Cu 2.65 -0.24 -1.84", "Cu -1.14 -2.41 -1.82", "Cu -1.08 1.86 -1.71"]}}, "lone_adatom": {"binding_against_the_free_atom_eV": {"r²SCAN+rVV10": 3.47, "RPBE": 2.98, "PBEsol": 4.18}, "in_r²SCAN+rVV10": {"each_atom's_nearest_in_the_slab_ang": ["Cu 2.40, Cu 2.40, Cu 2.41"], "heights_over_the_clean_slab's_highest_atom_but_H_ang": [1.84], "largest_move_of_a_slab_atom_but_H_ang": 0.07, "bader_charge_e": -0.13, "atoms'_Hirshfeld_moments_muB": [1.1], "moment_of_the_cell_muB": 1.4, "work_function_eV": 4.55}}, "free_atom's_unpaired_electrons": {"r²SCAN+rVV10": 3.0, "RPBE": 3.0, "PBEsol": 3.0, "r²SCAN+rVV10 in VASP": 3.0}, "bulk_metal_cohesive_energy_eV": {"r²SCAN+rVV10": 5.79, "RPBE": 4.99, "PBEsol": 6.68}, "clean_slab_in_r²SCAN+rVV10": {"work_function_eV": 4.93}, "run_times": ["search for a cluster's structures on the learned potential PET-MAD-S v1.6.0, 2 runs (65 to 66 atoms): 142 to 588 s each on 8 vCPUs (AMD EPYC).", "search for a cluster's structures on the learned potential PET-OMat-S v1.0.0, 2 runs (65 to 66 atoms): 92 to 299 s each on 8 vCPUs (AMD EPYC).", "r²SCAN+rVV10 points of a first look at a cluster (first steps chosen on PET-MAD-S v1.6.0, corrected to them), in our DFT code, 4 runs (65 to 66 atoms): 222 to 353 s each on 8 vCPUs (AMD EPYC).", "r²SCAN+rVV10 points of a first look at a cluster (first steps chosen on PET-OMat-S v1.0.0, corrected to them), in our DFT code, 5 runs (65 to 66 atoms): 208 to 428 s each on 8 vCPUs (AMD EPYC).", "r²SCAN+rVV10 points that relax a cluster, with the search for lower states (first steps chosen on PET-MAD-S v1.6.0, corrected to them), in our DFT code, 2 runs (65 to 66 atoms): 722 to 1,543 s each on 16 vCPUs (AMD EPYC).", "r²SCAN+rVV10 points that relax a cluster, with the search for lower states (first steps chosen on PET-OMat-S v1.0.0, corrected to them), in our DFT code, 2 runs (65 to 66 atoms): 853 to 1,568 s each on 16 vCPUs (AMD EPYC).", "RPBE points that relax a cluster, with the search for lower states (first steps chosen on PET-MAD-S v1.6.0, corrected to them), in our DFT code, 2 runs (65 to 66 atoms): 656 to 754 s each on 16 vCPUs (AMD EPYC, Intel Xeon).", "PBEsol points that relax a cluster, with the search for lower states (first steps chosen on PET-MAD-S v1.6.0, corrected to them), in our DFT code, 2 runs (65 to 66 atoms): 450 to 569 s each on 16 vCPUs (AMD EPYC, Intel Xeon).", "r²SCAN+rVV10 single points of a cluster lifted off its slab, with the search for lower states, in our DFT code (2 atoms): 271 s on 8 vCPUs (AMD EPYC).", "r²SCAN+rVV10 relaxation of a bulk metal in our DFT code, 2 runs (1 atoms): 8 to 9 s each on 8 vCPUs (AMD EPYC).", "r²SCAN+rVV10 relaxation of a clean slab in our DFT code (64 atoms): 299 s on 16 vCPUs (AMD EPYC).", "test of whether clusters break a slab's bonds, on the learned potential PET-MAD-S v1.6.0 (68 atoms): 133 s on 4 vCPUs (AMD EPYC).", "test of whether clusters break a slab's bonds, on the learned potential PET-OMat-S v1.0.0 (68 atoms): 81 s on 4 vCPUs (AMD EPYC).", "RPBE relaxation of a bulk metal in our DFT code, 2 runs (1 atoms): 6 to 8 s each on 8 vCPUs (AMD EPYC).", "RPBE relaxation of a clean slab in our DFT code, 2 runs (64 atoms): 15 to 170 s each on 16 vCPUs (AMD EPYC).", "PBEsol relaxation of a bulk metal in our DFT code, 2 runs (1 atoms): 7 to 8 s each on 8 vCPUs (AMD EPYC).", "PBEsol relaxation of a clean slab in our DFT code, 2 runs (64 atoms): 14 to 159 s each on 16 vCPUs (AMD EPYC).", "r²SCAN+rVV10 single point of a clean slab, with the search for lower states, in our DFT code (64 atoms): 285 s on 16 vCPUs (AMD EPYC).", "r²SCAN+rVV10 states of a free atom in our DFT code (1 atoms): 35 s on 8 vCPUs (AMD EPYC).", "RPBE single point of a clean slab, with the search for lower states, in our DFT code (64 atoms): 152 s on 16 vCPUs (AMD EPYC).", "RPBE states of a free atom in our DFT code (1 atoms): 13 s on 8 vCPUs (AMD EPYC).", "PBEsol single point of a clean slab, with the search for lower states, in our DFT code (64 atoms): 147 s on 16 vCPUs (AMD EPYC).", "PBEsol states of a free atom in our DFT code (1 atoms): 15 s on 8 vCPUs (AMD EPYC)."]}